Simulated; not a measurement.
{"title": "Diffusion of Ru through tetragonal Mo₂N, as an interstitial", "series": ["Guests in tetragonal Mo₂N, between the sites", "Ru in conducting nitrides, between the sites"], "method": "Plane-wave PAW DFT in our DFT code, in a neutral periodic cell of the ideal crystal, of fixed size, at 0 K, with no zero-point energy or spin–orbit coupling. The learned potential PET-OMat-S 1.0 proposed starting structures, and gives none of the values. r²SCAN relaxed them with quicker settings: a 2×2×2 k-mesh, a smearing of 0.2 eV, coarser grids, larger cores for a host's late metals, and plane waves that fade out around 390 eV. r²SCAN's energies are single points at those structures, on a 6×6×6 mesh (interpolated from a coarser one) with that cutoff at 510 eV and a search for lower electronic and magnetic states, and are extrapolated from a smearing of 0.1 eV to none. PBEsol, RPBE and optB86b-vdW gave single points on the coarse mesh, with spin only where r²SCAN has moments and with those structures stretched to each one's own lattice, and take r²SCAN's correction for the mesh. HSE06 did likewise at r²SCAN's lattice, for r²SCAN's lowest form and highest saddle alone, though a hybrid on so coarse a mesh is unreliable in a conductor.", "search": "The potential found 35 forms and tried 124 paths between them. r²SCAN then made 26 relaxations, screened the saddles that could matter by single points, and made 13 climbing-image elastic bands, from bent starts. No saddle's vibrations were calculated. The search lets the guest push out a host atom that stays near, but adds no other defect to the ideal crystal. This is diffusion through the perfect lattice, while in a real film grain boundaries are often much faster.", "definitions": "The migration barrier is the highest saddle of the lowest path found on which the guest can travel without end, over the defect's lowest form. The highest saddle over the guest's own element is the solution energy plus the barrier. The guest comes from hexagonal close-packed Ru. A relaxation volume is by how much the defect would swell the crystal at a fixed shape (which the bulk modulus also assumes), and directions are on the conventional cell's three axes.", "known_errors": "Interstitials' barriers in compounds haven't been checked against measurements. In tests, a final mesh 1.6 times as dense moved 9 barriers by 0.01 eV on average (0.4% of their size, and 0.03 eV at most), and 21 vacancies' formation energies by 0.03 eV on average (1.4% of their size, and 0.13 eV at most). Cells of twice the size moved 14 barriers by 0.09 eV on average (3.0% of their size, and 0.39 eV at most), and 12 vacancies' formation energies by 0.07 eV on average (2.3% of their size, and 0.29 eV at most). VASP in our DFT code's place moved 7 barriers by 0.01 eV on average (0.3% of their size, and 0.02 eV at most), and 4 vacancies' formation energies by 0.01 eV on average (0.3% of their size, and 0.02 eV at most). The search can miss a lower path or form. Of 53 routes that a test searched again, twice as hard and with other potentials, 4 ended with a saddle or a resting form over 0.1 eV lower, and 2 with one that much higher, by up to 23% of the barrier. ", "doubts": ["Some of these results are doubtful; see the notes after them."], "host": {"name": "tetragonal Mo₂N", "structure": "β-Mo₂N type, which is rock salt with ordered vacancies on half the nitrogen sites", "space_group": "I4_1/amd (141)", "r²SCAN lattice constants, Å": [4.254, 4.254, 7.929], "r²SCAN bulk modulus, GPa": 318, "supercell": "96 sites, at least 11.63 Å from their images", "formation energy, eV per atom": {"r²SCAN": -0.32, "PBEsol": -0.41, "RPBE": -0.14, "optB86b-vdW": -0.39}, "r²SCAN mean Bader charges, e": {"Mo": 0.79, "N": -1.57}}, "values": {"migration barrier, eV": {"r²SCAN": 1.29, "PBEsol": 1.42, "RPBE": 1.3, "optB86b-vdW": 1.41, "HSE06": 1.24}, "solution energy, eV": {"r²SCAN": 5.04, "PBEsol": 5.17, "RPBE": 4.76, "optB86b-vdW": 4.92}, "highest saddle over the guest's own element, eV": {"r²SCAN": 6.33, "PBEsol": 6.59, "RPBE": 6.06, "optB86b-vdW": 6.33}, "directions": "That barrier is for travel in all three dimensions.", "agreement": "r²SCAN, PBEsol, RPBE and optB86b-vdW put the migration barrier from 1.29 to 1.42 eV, a spread of 10% of r²SCAN's value."}, "rates": {"about": "Each is log₁₀ of a rate in s⁻¹, as ν exp(−E/kT) with that functional's energy. ν is 3 THz, the frequency in a sine-shaped well of the limiting hop's r²SCAN height, length and mass. That leaves out the entropy and the number of equivalent hops, which can add two or more decades, and an error of 0.1 eV is 0.75 decades at 400 °C.", "one interstitial's passages over the highest saddle": {"100 °C": {"r²SCAN": -5.0, "PBEsol": -6.7, "RPBE": -5.1, "optB86b-vdW": -6.6}, "400 °C": {"r²SCAN": 2.8, "PBEsol": 1.8, "RPBE": 2.7, "optB86b-vdW": 1.9}, "800 °C": {"r²SCAN": 6.4, "PBEsol": 5.8, "RPBE": 6.4, "optB86b-vdW": 5.9}}}, "the lowest form, in r²SCAN": {"form": "The guest lies off the sites, 1.82 Å from the nearest.", "guest's nearest atoms' distances, Å": {"Mo": [2.32, 2.32, 2.33, 2.33, 2.66, 2.66], "N": [2.43, 2.78, 2.78]}, "guest's Bader charge, e": -0.62, "guest's Bader volume, Å³": 14.9, "guest's moment, μB": 0.0, "relaxation volume, Å³": 19.3, "atoms around the guest (x y z from it, Å)": "Mo -0.42 -2.28 0.03; Mo 2.28 0.42 -0.03; Mo -0.39 0.58 -2.22; Mo -0.58 0.39 2.22; N 1.72 -1.71 0.00; Mo -2.64 0.33 0.12; Mo -0.33 2.64 -0.12; N -0.37 -1.76 2.12; N 1.76 0.37 -2.12; N -2.44 -1.81 -0.10; N 1.81 2.44 0.10; N -2.45 0.34 -1.99; N -0.34 2.46 1.99; Mo 1.82 -1.77 -2.07; Mo 1.77 -1.82 2.07; N -2.42 2.42 0.00"}, "the highest saddle, in r²SCAN": {"on a hop in which": "the guest moves 2.62 Å", "guest's nearest atoms' distances, Å": {"N": [2.17, 2.18], "Mo": [2.22, 2.22, 2.51, 2.51]}, "guest's Bader charge, e": -0.32, "guest's Bader volume, Å³": 14.3, "guest's moment, μB": 0.0, "relaxation volume, Å³": 20.4, "atoms around the guest (x y z from it, Å)": "N -1.65 -1.05 -0.95; N -1.64 1.07 0.96; Mo 0.74 -1.63 -1.31; Mo 0.72 1.63 1.32; Mo -1.88 -1.12 1.23; Mo -1.88 1.14 -1.23; Mo 2.59 1.04 -1.08; Mo 2.60 -1.02 1.08; Mo 0.41 1.02 -2.86; Mo 0.41 -1.00 2.87; N 2.68 -1.13 -1.00; N 2.67 1.15 1.00; Mo 0.45 -3.24 1.00; Mo 0.45 3.26 -0.99; N 0.38 -1.07 -3.24; N 0.39 1.08 3.25"}, "path": {"about": "Energies here are r²SCAN's with the quicker settings, over form A, which is the lowest with the final ones. These hops can be repeated without end, and each round advances the guest by 3.96 Å along [0 0 1] on average.", "forms": {"A": {"energy, eV": 0.0, "form": "The guest lies off the sites, 1.82 Å from the nearest."}, "B": {"energy, eV": 0.04, "form": "The guest lies off the sites, 1.81 Å from the nearest."}}, "hops": [{"from": "A", "to": "B", "in which": "the guest moves 2.62 Å", "top, eV": 1.26}, {"from": "B", "to": "A", "in which": "the guest moves 2.62 Å", "top, eV": 1.26}]}, "notes_on_the_results": {"doubts": ["With the quicker settings the perfect supercell distorts by itself, and gains 0.18 eV. Its defects may distort it differently, so their energies are uncertain by about that much.", "In r²SCAN this ideal crystal would gain by forming vacancies at any chemical potentials, so a real one probably differs from it, and nothing is given for an equilibrium.", "With the quicker settings r²SCAN also found a structure 0.67 eV under the lowest interstitial, in which the defect has come apart or disordered the host. It isn't counted."]}, "run_times": ["r²SCAN relaxation of the perfect supercell, in our DFT code (96 atoms): 57 s on 16 vCPUs (AMD EPYC).", "r²SCAN single points at the full cutoff, on the fine mesh with a search for lower electronic states, and on the coarse mesh, in our DFT code, 4 runs (96 to 97 atoms): 766 to 2,186 s each on 16 vCPUs (AMD EPYC, Intel Xeon).", "single points in PBEsol, RPBE, optB86b-vdW, in our DFT code, 2 runs (96 to 97 atoms): 130 to 461 s each on 8 vCPUs (AMD EPYC).", "relaxations of a reference crystal or molecule in each functional, in our DFT code, 8 runs (1 to 6 atoms): 6 to 93 s each on 8 vCPUs (AMD EPYC).", "a search for forms and paths with the learned potential PET-OMat-S 1.0, which only proposes structures (97 atoms): 1,016 s on 8 vCPUs (Intel Xeon).", "a stretch of the search for the lowest path, which is many r²SCAN relaxations and elastic bands, in our DFT code, 3 runs (97 atoms): 1,034 to 3,258 s each on 16 vCPUs (AMD EPYC).", "single points in HSE06, in our DFT code (97 atoms): 40 s on one H200."]}